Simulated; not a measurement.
{"formula": "K2ThSi3O9", "space_group": "P6_3/m", "property": "orbital make-up of the electronic states", "method": {"name": "r²SCAN, with Löwdin's projections of the states", "program": "our DFT code", "known_error": "In our tests on 61 crystals, our DFT code and VASP agreed within 0.05 eV on a centre and 1 point on a share nine times in ten, but another choice of orbitals often changes a share by 10 to 60% of itself, and typically moves a centre by 0.1 eV, or by 0.3 for an early metal's d and 0.7 for a metal's p."}, "notes": ["Our DFT code projects the states on free atoms' orbitals, made orthogonal by Löwdin's method, and our own script averages over energy, so counts and shares are approximate.", "A shell's centre is the mean energy of the middle 80% of its filled states, over all its element's atoms, and its marks are the means around their 10% and 90% points. Its count includes its share of the bonds, so a formally empty shell has one too.", "What a shell has below the lowest energy that is counted, as in the 2s bands of N, O and F, is left out, so its count can be short.", "Energies are from the valence-band top, and states are counted down to −12 eV, or −17 for K 3p. A shell may have gaps between its marks, so its centre is a mean and needn't be a level. Weight in a distant band can pull a mark far out, and the centre too.", "The shares of the highest filled and the lowest empty state are means over any states that are degenerate with them. Those within 0.3 eV can differ, since a flatter band nearby can outweigh that state.", "In reality the 5f states of Th are much changed by spin–orbit coupling and by correlation, which are left out, so their figures are only a rough guide.", "The d shell of Th is wide enough to take in part of the neighbours' states, so its weight in the filled states can be too high.", "The f shell of Th is empty in the free atom, so its count is mixed in from other states, and its weight in the filled states depends much on the projection.", "These states are calculated without spin–orbit coupling, which would split Th 5f and Th 6d.", "The remaining notes are on the crystal's structure and ground state.", "The gap in r²SCAN is typically 20 to 30% too narrow, by our tests."], "caution": "Some of these results are doubtful; see the notes after them.", "structure": {"cell": {"a": 7.164, "c": 10.596}, "sites": [["K", "4f", "1/3", "2/3", 0.0511], ["Th", "2b", 0, 0, 0], ["Si", "6h", 0.4007, 0.1189, 0.25], ["O", "6h", 0.4802, 0.3779, 0.25], ["O", "12i", 0.0103, 0.7375, 0.6216]], "relaxed_in": "r²SCAN", "starting_structure": "a guess, made by putting other elements into another crystal's structure, and relaxing or resizing it with learned potentials"}, "values": {"filled_shells": {"K 3p": {"electrons_per_atom": 6.0, "centre_eV": -11.61, "lower_mark_eV": -11.7, "upper_mark_eV": -11.5}, "Th 6d": {"electrons_per_atom": 1.4, "centre_eV": -2.76, "lower_mark_eV": -4.7, "upper_mark_eV": -1.1}, "Th 5f": {"electrons_per_atom": 0.6, "centre_eV": -1.6, "lower_mark_eV": -3.5, "upper_mark_eV": -0.4}, "Si 3p": {"electrons_per_atom": 0.9, "centre_eV": -3.94, "lower_mark_eV": -6.4, "upper_mark_eV": -1.6}, "O 2p": {"electrons_per_atom": 5.1, "centre_eV": -2.16, "lower_mark_eV": -5.4, "upper_mark_eV": -0.5}}, "shares_within_0.3_eV_of_the_valence_band_top_percent": {"O 2p": 95, "Th 5f": 1, "Th 6d": 1, "the rest": 3}, "shares_within_0.3_eV_of_the_conduction_band_bottom_percent": {"O 2p": 2, "Th 6d": 1, "the rest": 96}, "shares_of_the_highest_filled_state_percent": {"O 2p": 95, "Th 5f": 1, "the rest": 4}, "shares_of_the_lowest_empty_state_percent": {"Th 6d": 1, "O 2p": 1, "the rest": 98}}, "ground_state": {"method": "r²SCAN", "program": "our DFT code", "energy_above_hull_meV_per_atom": 0, "magnetic_order": "none"}, "notes_on_the_results": {"notes": ["The highest energy at which K 3p holds most of the states is −11.52 eV, and the next band begins 4.05 eV above that.", "The rest of the states lies in shells that aren't named, such as most elements' outer s, or in no orbital, as between the atoms. At the conduction-band bottom it is so large that the named shells are a poor description. Most metals' empty p shells aren't projected on, so their neighbours' counts and shares take in part of that weight."]}, "run_times": {"this_property": ["Our DFT code, r²SCAN single point with density of states (30 atoms, 48 k-points, 486-point k-mesh for the density of states): 37 s on 16 vCPUs (Intel Xeon)."]}}